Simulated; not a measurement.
{"material": "I4₁/amd Zr₉S₂(001) on Fm-3m MgS(100)", "family": "metals on semiconductors and insulators", "design": {"substrate": "MgS", "film": "Zr9S2", "fit": 1}, "method": "One abrupt interface between two stoichiometric slabs in vacuum, at 0 K, with the film strained to the substrate. Indices are on the axes of each space group's standard setting. Each crystal was relaxed beforehand in r²SCAN+rVV10 in VASP. The learned potential PET-MAD ranked its faces and endings, and with D3 chose the arrangement, and but for magnetic metals and some other magnets set the film's thinning and inner displacements and each slab's far face, which DFT holds as they are. r²SCAN+rVV10 in our DFT code (PAW, 480 eV, dipole correction) relaxed up to 6 Å on each side of the interface, and the same atoms of each slab alone, for up to three pairs of endings. The values are those of the pair with the highest work of separation less the cost of its two cuts, which is the potential's less what the bare slabs gain in DFT. Band edges are those of the unstrained bulk crystals in HSE06, plus any spin–orbit shift from r²SCAN in VASP, lined up by the atoms' potentials in each slab's middle, and followed to the interface along any field there.", "check_against_measurements": {"summary": "The barriers were compared with published measurements on 249 pairs, whatever face was measured and with a pair's two barriers related by its measured gap, and were 0.45 eV off for electrons and 0.53 for holes (root mean square), with the largest misses on wide gaps. Their differences between two substrates under one metal beat predicting none, though for electrons only narrowly without the gaps of over 5 eV, but those between two metals on one substrate didn't: they were 0.44 eV off against 0.38, though 70% of those measured at 0.2 eV or more had the right sign. The works were compared with those of 62 pairs, mostly from liquid drops on ceramics or glass and then raised by 28% (the median by which the solid metals' calculated surface energies exceed their liquids' measured surface tensions), and were 0.76 J/m² too high on average, most of all on nitrides, SiC and diamond, and their differences were worse than predicting none (1.04 against 0.54 J/m²). The dipole is unchecked. Where two metals' barriers were calculated to differ by 0.65 eV or more, the measured difference was typically a third of that, so a ranking of metals is the calculation's, and may not hold in real contacts. The 25 electron barriers that were calculated at 0.6 eV or less, with 1.5 eV or more for holes, were 0.5 eV too low on average. About a fifth of the library was added after this comparison: most of its magnets, ordered alloys and semimetals, every crystal of over 24 atoms, and those with Pr, Nd or a noble gas. Eleven electron barriers with those metals, seven of them Cr's, were then 0.77 eV off, or 0.43 without Cr on BN, which was 2.2 eV too low. Three more were stopped unfinished.", "properties": {"electron barrier": {"bar": "missed, with an error in a change of substrate of 0.63 eV, against a bar of 0.40 and 1.31 for predicting no change", "least_change_taken_as_resolved": "0.65 eV"}, "hole barrier": {"bar": "missed, with an error in a change of substrate of 0.80 eV, against a bar of 0.40 and 1.71 for predicting no change", "least_change_taken_as_resolved": "0.8 eV"}}, "failed": {"a barrier's change between two metals on one substrate": "an error of 0.44 eV, against a bar of 0.40 and 0.38 for predicting no change", "work of separation": "an error in a change of 1.04 J/m², against a bar of 0.45 and 0.54 for predicting no change"}}, "known_limit": "Against measurements of liquid metals on crystals with a gap, this method's works of separation did worse than predicting no change. They are those of ideal, clean faces, and can be many times the measured ones, above all on diamond, SiC and nitrides. Our DFT code often warns that a k-mesh, which is shifted off Γ, lacks the crystal's symmetry. For 107 bulk crystals with that warning, the HSE06 gaps were within 0.1 eV of VASP's. Its effect on the slabs is untested.", "warnings": ["Only those faces of Zr₉S₂ that have small cells were tried, so it may have one of lower energy.", "Nothing tests how far the two crystals would react in time, or whether this interface could be grown. Other faces, endings or oxygen contents can give very different values."], "caution": "Some of these results are doubtful; see the notes after them.", "substrate": {"formula": "MgS", "space_group": "Fm-3m", "lattice_lengths_A": [5.18, 5.18, 5.18], "face": "(100)", "cells_in_the_ending": 1, "outer_planes_before_relaxing": "MgS, MgS at 2.6 Å", "on_the_relaxed_bare_face": "each element's outermost atom lies at a depth of 0.0 Å for S and 0.2 Å for Mg", "hse06_gap_eV": 3.83, "r2scan_rvv10_gap_without_spin_orbit_coupling_eV": 3.46, "spin_orbit_coupling_included": false, "bare_ionisation_energy_eV": 5.99, "bare_electron_affinity_eV": 2.16}, "film": {"formula": "Zr9S2", "space_group": "I4_1/amd", "lattice_lengths_A": [9.785, 9.785, 19.189], "face": "(001)", "cells_in_the_ending": 1, "outer_planes_before_relaxing": "Zr₂, Zr₅ at 0.9 Å, Zr at 1.2 Å, Zr₂ at 2.0 Å", "on_the_relaxed_bare_face": "each element's outermost atom lies at a depth of 0.0 Å for Zr and 3.4 Å for S", "note": "The lattice lengths are the unstrained crystal's, and the bare levels the strained film's.", "bare_work_function_eV": 3.66}, "fit": "2 cells of Zr₉S₂(001) on 13 of MgS(100), with [1-10] along [015], in 174.4 Å² and 314 atoms; the film is strained by −4.6% and −4.6% in the plane and +4.0% along its normal", "values": {"electron_barrier_eV": 0.87, "hole_barrier_eV": 2.97, "work_of_separation_J_per_m2": 1.48, "shortest_distance_across_A": 2.62, "interface_dipole_eV": 0.64}, "standard_errors": {}, "definitions": {"electron_barrier_eV": "The substrate's conduction edge less the Fermi level.", "hole_barrier_eV": "The Fermi level less the substrate's valence edge.", "work_of_separation_J_per_m2": "The energy to part the interface into two relaxed slabs, with the film still strained.", "shortest_distance_across_A": "The shortest distance between an atom of the substrate and one of the film.", "interface_dipole_eV": "How far joining raises the film's levels against the substrate's, from where a common vacuum level puts them."}, "search": ["the learned potential PET-MAD, with D3's dispersion, relaxed 32 placings of 2 pairs of endings, and has a work of separation of 1.48 J/m² for this one", "MgS ends, before relaxing and in one cell of its face, in MgS, MgS at 2.6 Å", "Zr₉S₂ ends, before relaxing and in one cell of its face, in Zr₂, Zr₅ at 0.9 Å, Zr at 1.2 Å, Zr₂ at 2.0 Å"], "other_endings": ["in the same DFT with Zr₉S₂ ending in Zr₂, Zr₂ at 0.7 Å, S₄ at 1.1 Å, Zr₂ at 1.4 Å, which ranks 0.66 J/m² behind: electron barrier 0.65 eV, hole barrier 3.19 eV, dipole +0.82 eV and work of separation 0.81 J/m², with a bare work function of 3.63 eV for Zr₉S₂ and Zr–S nearest across (its joined cell's furthest atom, of S, moved 0.92 Å)"], "bonding": "shortest distance across 2.62 Å (Zr–S, the film's atom first); contacts within 1.17 times their covalent radii and 0.7 Å of both atoms' shortest: Zr–S 17.2 per nm² at 2.62–2.99 Å, Zr–Mg 24.1 per nm² at 2.84–3.40 Å", "structure": {"cell_A": [[-10.989, -7.326, 0.0], [7.326, -10.989, 0.0], [0.0, 0.0, 44.8]], "symbols": "Mg S Mg S Mg S Mg S Mg S Mg S Mg S Mg S Mg S Mg S Mg S Mg S Mg S Mg S Mg S Mg S Mg S Mg S Mg S Mg S Mg S Mg S Mg S Mg S Mg S Mg S Mg S Mg S Mg S Mg S Mg S Mg S Mg S Mg S Mg S Mg S Mg S Mg S Mg S Mg S Mg S Mg S Mg S Mg S Mg S Mg S Mg S Mg S Mg S Mg S Mg S Mg S Mg S Mg S Mg S Mg S Mg S Mg S Mg S Mg S Mg S Mg S Mg S Mg S Mg S Mg S Mg S Mg S Mg S Mg S Mg S Mg S Mg S Mg S Mg S Mg S Mg S Mg S Mg S Mg S Mg S Mg S Mg S Mg S Mg S Mg S Mg S Mg S Mg S Mg S Mg S Zr Zr Zr Zr S S S S Zr Zr Zr Zr Zr Zr Zr Zr Zr Zr Zr Zr Zr Zr Zr Zr Zr Zr S S S S Zr Zr Zr Zr Zr Zr Zr Zr Zr Zr Zr Zr Zr Zr Zr Zr Zr Zr S S S S Zr Zr Zr Zr Zr Zr Zr Zr Zr Zr Zr Zr Zr Zr Zr Zr Zr Zr S S S S Zr Zr Zr Zr Zr Zr Zr Zr Zr Zr Zr Zr Zr Zr Zr Zr Zr Zr S S S S Zr Zr Zr Zr Zr Zr Zr Zr Zr Zr Zr Zr Zr Zr Zr Zr Zr Zr S S S S Zr Zr Zr Zr Zr Zr Zr Zr Zr Zr Zr Zr Zr Zr", "substrate_atoms": 182, "positions_from_the_learned_potential_A": [[-3.67, -7.33, 6.96], [-5.5, -9.16, 6.78], [-5.49, -9.16, 9.39], [-7.33, -7.33, 9.47], [-7.33, -10.99, 12.03], [-5.49, -9.16, 12.03], [-5.49, -9.16, 14.62], [-3.66, -10.99, 14.62], [-7.33, -10.99, 17.21], [-5.49, -9.16, 17.21], [-5.5, -9.16, 19.77], [-7.38, -11.02, 19.98], [-7.16, -11.3, 22.57], [-5.49, -9.16, 22.32], [-3.67, -3.66, 6.96], [-5.5, -5.5, 6.78], [-5.49, -5.5, 9.39], [-0.0, -14.65, 9.47], [-7.33, -7.33, 12.03], [-5.49, -5.49, 12.03], [-5.49, -5.49, 14.62], [-3.66, -7.33, 14.62], [-7.33, -7.33, 17.21], [-5.49, -5.49, 17.21], [-5.42, -5.38, 19.79], [-7.36, -7.3, 19.82], [-7.12, -7.01, 22.2], [-5.41, -5.23, 22.31], [-0.0, -10.99, 6.96], [-1.83, -12.82, 6.78], [-1.83, -12.82, 9.39], [-3.66, -10.99, 9.47], [-3.66, -14.65, 12.03], [-1.83, -12.82, 12.03], [-1.83, -12.82, 14.62], [-0.0, -14.65, 14.62], [-3.66, -14.65, 17.21], [-1.83, -12.82, 17.21], [-1.83, -12.83, 19.68], [-3.59, -14.69, 19.92], [-3.73, -14.62, 22.5], [-1.8, -12.85, 22.92], [-0.0, -7.33, 6.96], [-1.83, -9.16, 6.78], [-1.83, -9.16, 9.39], [-3.66, -7.33, 9.47], [-3.66, -10.99, 12.03], [-1.83, -9.16, 12.03], [-1.83, -9.16, 14.62], [-0.0, -10.99, 14.62], [-3.66, -10.99, 17.21], [-1.83, -9.16, 17.21], [-1.86, -9.1, 19.77], [-3.63, -11.01, 19.82], [-3.86, -11.29, 22.19], [-1.9, -9.05, 22.74], [-0.0, -3.66, 6.96], [-1.83, -5.5, 6.78], [-1.83, -5.5, 9.39], [-3.66, -3.67, 9.47], [-3.66, -7.33, 12.03], [-1.83, -5.49, 12.03], [-1.83, -5.49, 14.62], [-0.0, -7.33, 14.62], [-3.66, -7.33, 17.21], [-1.83, -5.49, 17.21], [-1.9, -5.43, 19.66], [-3.61, -7.29, 19.98], [-3.83, -7.01, 22.57], [-1.88, -5.29, 23.52], [7.32, -10.99, 6.96], [-1.83, -1.84, 6.78], [-1.83, -1.83, 9.39], [3.66, -10.99, 9.47], [-3.66, -3.66, 12.03], [-1.83, -1.83, 12.03], [-1.83, -1.83, 14.62], [-0.0, -3.66, 14.62], [-3.66, -3.66, 17.21], [-1.83, -1.83, 17.21], [-1.83, -1.92, 19.79], [-3.63, -3.63, 19.77], [-4.18, -3.07, 23.77], [-1.85, -1.97, 22.49], [3.66, -10.99, 6.96], [1.83, -12.82, 6.78], [1.83, -12.82, 9.39], [-0.0, -10.99, 9.47], [-0.0, -14.65, 12.03], [1.83, -12.82, 12.03], [1.83, -12.82, 14.62], [-3.66, -3.66, 14.62], [-0.0, -14.65, 17.21], [1.83, -12.82, 17.21], [1.83, -12.87, 19.76], [-0.07, -14.62, 19.92], [0.07, -14.67, 22.5], [1.67, -12.61, 22.42], [3.66, -7.33, 6.96], [1.83, -9.16, 6.78], [1.83, -9.16, 9.39], [-0.0, -7.33, 9.47], [0.0, -10.99, 12.03], [1.83, -9.16, 12.03], [1.83, -9.16, 14.62], [3.66, -10.99, 14.62], [0.0, -10.99, 17.21], [1.83, -9.16, 17.21], [1.83, -9.07, 19.79], [-0.06, -10.92, 19.86], [-0.07, -10.83, 22.3], [1.86, -9.01, 22.5], [-7.33, -10.99, 6.96], [1.83, -5.5, 6.78], [1.83, -5.5, 9.39], [-0.0, -3.67, 9.47], [-0.0, -7.33, 12.03], [1.83, -5.49, 12.03], [1.83, -5.49, 14.62], [3.66, -7.33, 14.62], [-0.0, -7.33, 17.21], [1.83, -5.49, 17.21], [1.9, -5.55, 19.66], [-0.04, -7.22, 20.03], [-0.08, -7.28, 22.53], [1.85, -5.67, 23.48], [-7.33, -7.33, 6.96], [-9.16, -9.16, 6.78], [-9.16, -9.16, 9.39], [-0.0, -0.0, 9.47], [-0.0, -3.66, 12.03], [-9.16, -9.16, 12.03], [-9.16, -9.16, 14.62], [-7.33, -10.99, 14.62], [-0.0, -3.66, 17.21], [-9.16, -9.16, 17.21], [-9.13, -9.21, 19.77], [0.04, -3.77, 20.04], [0.08, -3.72, 22.53], [-9.09, -9.26, 22.74], [-0.0, -14.65, 6.96], [-1.83, -16.49, 6.78], [-1.83, -16.48, 9.39], [-3.66, -14.65, 9.47], [0.0, 0.0, 12.03], [-1.83, -16.48, 12.03], [-1.83, -16.48, 14.62], [-7.33, -7.33, 14.62], [0.0, 0.0, 17.21], [-1.83, -16.48, 17.21], [-1.84, -16.47, 19.68], [-10.93, -7.39, 19.85], [0.07, -0.17, 22.29], [-1.86, -16.45, 22.91], [-3.67, -14.65, 6.96], [5.49, -9.16, 6.78], [5.49, -9.16, 9.39], [3.66, -7.33, 9.47], [3.66, -10.99, 12.03], [5.49, -9.16, 12.03], [5.49, -9.16, 14.62], [7.33, -10.99, 14.62], [3.66, -10.99, 17.21], [5.49, -9.16, 17.21], [5.49, -9.1, 19.76], [3.66, -10.99, 19.68], [3.67, -11.0, 21.97], [5.67, -9.36, 22.41], [-3.67, -10.99, 6.96], [-5.5, -12.82, 6.78], [-5.49, -12.82, 9.39], [-7.33, -10.99, 9.47], [3.66, -7.33, 12.03], [-5.49, -12.82, 12.03], [-5.49, -12.82, 14.62], [-3.66, -14.65, 14.62], [3.66, -7.33, 17.21], [-5.49, -12.82, 17.21], [-5.57, -12.93, 19.79], [3.63, -7.36, 19.77], [4.18, -7.98, 23.79], [-5.56, -13.07, 22.31], [-6.81, -8.89, 38.02], [5.0, -11.26, 38.01], [4.22, -8.21, 37.77], [3.11, -13.77, 37.77], [-8.42, -10.84, 37.73], [-7.54, -6.48, 37.74], [-4.39, -16.63, 37.75], [-1.61, -2.68, 37.75], [-2.29, -5.04, 37.08], [2.3, -5.95, 37.09], [0.34, -3.8, 36.37], [-2.17, -16.35, 36.37], [-8.79, -8.5, 36.09], [-0.36, -0.66, 36.08], [3.67, -10.98, 35.24], [-6.74, -6.57, 35.12], [5.82, -9.1, 35.12], [-2.41, -2.59, 35.13], [-7.65, -11.05, 35.12], [-6.41, -13.74, 35.12], [-1.36, -5.23, 34.05], [1.36, -5.76, 34.05], [0.6, -2.49, 33.74], [-9.75, -6.68, 33.74], [-7.53, -8.73, 32.93], [5.7, -11.42, 32.93], [-1.68, -3.0, 32.6], [-4.32, -16.33, 32.59], [-7.47, -6.16, 32.6], [2.5, -3.81, 32.59], [-5.06, -7.12, 32.26], [-5.92, -11.2, 32.26], [-4.84, -14.05, 31.41], [-6.15, -4.26, 31.41], [0.26, -4.12, 31.16], [-2.09, -16.03, 31.16], [-10.07, -8.25, 30.33], [-7.42, -7.05, 30.1], [-8.13, -10.35, 30.1], [-1.73, -2.11, 30.11], [6.31, -9.8, 30.1], [3.67, -10.99, 29.87], [-4.83, -5.97, 29.04], [-6.15, -12.35, 29.04], [-3.41, -14.33, 28.81], [-0.25, -14.97, 28.81], [0.49, -2.95, 27.91], [-2.29, -17.15, 27.84], [-4.68, -16.21, 27.56], [-2.09, -2.95, 27.62], [-8.11, -11.26, 27.6], [-7.03, -6.22, 27.62], [-7.95, -8.66, 27.37], [6.14, -11.48, 27.36], [-5.13, -7.54, 26.36], [-5.85, -10.78, 26.37], [-5.04, -14.03, 26.2], [-5.94, -4.28, 26.21], [-0.0, -5.48, 25.46], [-1.33, -2.91, 25.13], [2.04, -3.56, 25.17], [-7.89, -6.28, 25.15], [-3.91, -16.6, 24.97], [-10.06, -8.28, 25.17], [-7.03, -8.86, 24.44], [5.12, -11.21, 24.41], [2.34, -10.72, 38.02], [-4.16, -9.42, 38.01], [-4.94, -6.38, 37.77], [-6.05, -11.94, 37.77], [0.74, -12.67, 37.73], [1.61, -8.31, 37.74], [-2.56, -7.48, 37.75], [-3.44, -11.84, 37.75], [-4.13, -14.2, 37.08], [0.47, -15.11, 37.09], [-1.49, -12.96, 36.37], [-0.34, -7.2, 36.37], [0.36, -10.33, 36.09], [-2.19, -9.82, 36.08], [-5.49, -9.15, 35.24], [2.41, -8.4, 35.12], [-3.33, -7.26, 35.12], [-4.24, -11.74, 35.13], [1.51, -12.88, 35.12], [-4.58, -4.58, 35.12], [-3.19, -14.38, 34.05], [-0.47, -14.92, 34.05], [-1.23, -11.65, 33.74], [-0.59, -8.51, 33.74], [1.63, -10.56, 32.93], [-3.46, -9.59, 32.93], [-3.51, -12.16, 32.6], [-2.49, -7.17, 32.59], [1.68, -7.99, 32.6], [0.66, -12.97, 32.59], [4.1, -8.95, 32.26], [3.23, -13.03, 32.26], [-3.0, -4.9, 31.41], [3.01, -6.09, 31.41], [-1.57, -13.28, 31.16], [-0.25, -6.87, 31.16], [-0.91, -10.08, 30.33], [1.73, -8.88, 30.1], [1.02, -12.19, 30.1], [-3.56, -11.27, 30.11], [-2.84, -7.96, 30.1], [-5.49, -9.16, 29.87], [4.33, -7.78, 29.05], [-4.33, -3.21, 29.05], [-1.57, -5.18, 28.79], [1.57, -5.8, 28.78], [-1.36, -12.16, 27.83], [-0.49, -8.04, 27.91], [-2.88, -7.06, 27.6], [-3.95, -12.09, 27.62], [1.02, -13.09, 27.56], [2.09, -8.03, 27.62], [1.18, -10.5, 27.36], [-3.03, -9.66, 27.36], [4.0, -9.36, 26.48], [3.33, -12.62, 26.47], [-3.23, -4.85, 26.14], [3.25, -6.13, 26.14], [-1.83, -14.65, 25.19], [-3.1, -12.03, 25.14], [0.25, -12.71, 24.98], [1.33, -8.05, 25.14], [-2.04, -7.42, 25.17], [-0.93, -10.03, 25.16], [2.21, -10.76, 24.41], [-3.96, -9.46, 24.44]], "relaxed_positions_A": [[-3.67, -7.33, 6.96], [-5.5, -9.16, 6.78], [-5.49, -9.16, 9.39], [-7.33, -7.33, 9.47], [-7.33, -10.99, 12.03], [-5.49, -9.16, 12.03], [-5.49, -9.16, 14.62], [-3.66, -10.99, 14.62], [-7.33, -10.99, 17.21], [-5.49, -9.16, 17.21], [-5.49, -9.16, 19.87], [-7.34, -10.98, 19.75], [-6.18, -11.92, 24.09], [-5.5, -9.16, 22.37], [-3.67, -3.66, 6.96], [-5.5, -5.5, 6.78], [-5.49, -5.5, 9.39], [-0.0, -14.65, 9.47], [-7.33, -7.33, 12.03], [-5.49, -5.49, 12.03], [-5.49, -5.49, 14.62], [-3.66, -7.33, 14.62], [-7.33, -7.33, 17.21], [-5.49, -5.49, 17.21], [-5.37, -5.47, 19.76], [-7.39, -7.29, 19.81], [-7.1, -7.03, 22.23], [-5.41, -5.18, 22.16], [-0.0, -10.99, 6.96], [-1.83, -12.82, 6.78], [-1.83, -12.82, 9.39], [-3.66, -10.99, 9.47], [-3.66, -14.65, 12.03], [-1.83, -12.82, 12.03], [-1.83, -12.82, 14.62], [0.0, -14.65, 14.62], [-3.66, -14.65, 17.21], [-1.83, -12.82, 17.21], [-1.82, -12.83, 19.73], [-3.6, -14.69, 19.86], [-3.71, -14.62, 22.52], [-1.8, -12.86, 22.97], [-0.0, -7.33, 6.96], [-1.83, -9.16, 6.78], [-1.83, -9.16, 9.39], [-3.66, -7.33, 9.47], [-3.66, -10.99, 12.03], [-1.83, -9.16, 12.03], [-1.83, -9.16, 14.62], [0.0, -10.99, 14.62], [-3.66, -10.99, 17.21], [-1.83, -9.16, 17.21], [-1.89, -9.07, 19.9], [-3.6, -11.02, 19.81], [-3.89, -11.28, 22.23], [-1.87, -9.07, 22.82], [-0.0, -3.66, 6.96], [-1.83, -5.5, 6.78], [-1.83, -5.5, 9.39], [-3.66, -3.67, 9.47], [-3.66, -7.33, 12.03], [-1.83, -5.49, 12.03], [-1.83, -5.49, 14.62], [0.0, -7.33, 14.62], [-3.66, -7.33, 17.21], [-1.83, -5.49, 17.21], [-1.94, -5.49, 19.72], [-3.65, -7.33, 19.75], [-4.81, -6.4, 24.09], [-1.84, -5.24, 23.72], [7.32, -10.99, 6.96], [-1.83, -1.84, 6.78], [-1.83, -1.83, 9.39], [3.66, -10.99, 9.47], [-3.66, -3.66, 12.03], [-1.83, -1.83, 12.03], [-1.83, -1.83, 14.62], [0.0, -3.66, 14.62], [-3.66, -3.66, 17.21], [-1.83, -1.83, 17.21], [-1.81, -1.93, 19.87], [-3.62, -3.63, 19.7], [-4.2, -3.12, 23.85], [-1.85, -1.98, 22.49], [3.66, -10.99, 6.96], [1.83, -12.82, 6.78], [1.83, -12.82, 9.39], [-0.0, -10.99, 9.47], [0.0, -14.65, 12.03], [1.83, -12.82, 12.03], [1.83, -12.82, 14.62], [-3.66, -3.66, 14.62], [0.0, -14.65, 17.21], [1.83, -12.82, 17.21], [1.83, -12.88, 19.84], [-0.07, -14.61, 19.86], [0.04, -14.68, 22.52], [1.67, -12.63, 22.45], [3.66, -7.33, 6.96], [1.83, -9.16, 6.78], [1.83, -9.16, 9.39], [-0.0, -7.33, 9.47], [0.0, -10.99, 12.03], [1.83, -9.16, 12.03], [1.83, -9.16, 14.62], [3.66, -10.99, 14.62], [0.0, -10.99, 17.21], [1.83, -9.16, 17.21], [1.81, -9.06, 19.87], [-0.05, -10.92, 19.85], [-0.07, -10.82, 22.34], [1.85, -9.01, 22.49], [-7.33, -10.99, 6.96], [1.83, -5.5, 6.78], [1.83, -5.5, 9.39], [-0.0, -3.67, 9.47], [0.0, -7.33, 12.03], [1.83, -5.49, 12.03], [1.83, -5.49, 14.62], [3.66, -7.33, 14.62], [0.0, -7.33, 17.21], [1.83, -5.49, 17.21], [1.94, -5.5, 19.72], [-0.04, -7.21, 20.03], [-0.11, -7.25, 22.61], [1.84, -5.75, 23.72], [-7.33, -7.33, 6.96], [-9.16, -9.16, 6.78], [-9.16, -9.16, 9.39], [-0.0, -0.0, 9.47], [0.0, -3.66, 12.03], [-9.16, -9.16, 12.03], [-9.16, -9.16, 14.62], [-7.33, -10.99, 14.62], [0.0, -3.66, 17.21], [-9.16, -9.16, 17.21], [-9.1, -9.24, 19.9], [0.04, -3.78, 20.03], [0.11, -3.74, 22.61], [-9.12, -9.25, 22.82], [-0.0, -14.65, 6.96], [-1.83, -16.49, 6.78], [-1.83, -16.48, 9.39], [-3.66, -14.65, 9.47], [0.0, 0.0, 12.03], [-1.83, -16.48, 12.03], [-1.83, -16.48, 14.62], [-7.33, -7.33, 14.62], [0.0, 0.0, 17.21], [-1.83, -16.48, 17.21], [-1.84, -16.47, 19.73], [-10.94, -7.39, 19.85], [0.06, -0.17, 22.34], [-1.87, -16.44, 22.97], [-3.67, -14.65, 6.96], [5.49, -9.16, 6.78], [5.49, -9.16, 9.39], [3.66, -7.33, 9.47], [3.66, -10.99, 12.03], [5.49, -9.16, 12.03], [5.49, -9.16, 14.62], [7.33, -10.99, 14.62], [3.66, -10.99, 17.21], [5.49, -9.16, 17.21], [5.49, -9.09, 19.84], [3.66, -10.99, 19.7], [3.66, -10.99, 22.02], [5.65, -9.35, 22.45], [-3.67, -10.99, 6.96], [-5.5, -12.82, 6.78], [-5.49, -12.82, 9.39], [-7.33, -10.99, 9.47], [3.66, -7.33, 12.03], [-5.49, -12.82, 12.03], [-5.49, -12.82, 14.62], [-3.66, -14.65, 14.62], [3.66, -7.33, 17.21], [-5.49, -12.82, 17.21], [-5.62, -12.84, 19.76], [3.62, -7.36, 19.7], [4.2, -7.88, 23.85], [-5.58, -13.13, 22.16], [-6.82, -8.89, 38.16], [4.99, -11.26, 38.16], [4.22, -8.21, 37.91], [3.1, -13.77, 37.91], [-8.42, -10.84, 37.87], [-7.55, -6.48, 37.88], [-4.4, -16.63, 37.89], [-1.61, -2.68, 37.89], [-2.3, -5.04, 37.23], [2.3, -5.95, 37.23], [0.34, -3.8, 36.51], [-2.17, -16.35, 36.51], [-8.8, -8.5, 36.23], [-0.37, -0.66, 36.22], [3.66, -10.98, 35.38], [-6.75, -6.57, 35.26], [5.82, -9.09, 35.26], [-2.41, -2.59, 35.27], [-7.65, -11.05, 35.26], [-6.41, -13.73, 35.26], [-1.37, -5.23, 34.19], [1.36, -5.76, 34.19], [0.59, -2.49, 33.88], [-9.75, -6.68, 33.88], [-7.53, -8.73, 33.07], [5.7, -11.42, 33.07], [-1.69, -3.0, 32.74], [-4.32, -16.33, 32.73], [-7.48, -6.16, 32.74], [2.49, -3.81, 32.73], [-5.06, -7.12, 32.4], [-5.93, -11.2, 32.4], [-4.84, -14.05, 31.55], [-6.15, -4.26, 31.55], [0.26, -4.12, 31.31], [-2.09, -16.03, 31.3], [-10.07, -8.24, 30.47], [-7.43, -7.05, 30.24], [-8.14, -10.35, 30.24], [-1.73, -2.11, 30.25], [6.31, -9.79, 30.24], [3.67, -10.99, 30.01], [-4.84, -5.97, 29.19], [-6.16, -12.35, 29.19], [-3.44, -14.33, 28.97], [-0.23, -14.97, 28.97], [0.47, -2.97, 28.06], [-2.31, -17.15, 27.98], [-4.68, -16.23, 27.68], [-2.08, -2.92, 27.74], [-8.15, -11.24, 27.73], [-7.07, -6.23, 27.75], [-8.07, -8.64, 27.46], [6.17, -11.48, 27.45], [-5.15, -7.6, 26.64], [-5.84, -10.72, 26.64], [-5.02, -14.0, 26.35], [-5.97, -4.32, 26.35], [-0.0, -5.5, 25.68], [-1.34, -2.92, 25.24], [2.04, -3.57, 25.25], [-7.9, -6.29, 25.26], [-3.94, -16.57, 25.09], [-10.08, -8.26, 25.22], [-7.0, -8.87, 24.49], [5.11, -11.24, 24.48], [2.34, -10.72, 38.16], [-4.17, -9.42, 38.16], [-4.94, -6.38, 37.91], [-6.05, -11.93, 37.91], [0.74, -12.67, 37.87], [1.61, -8.31, 37.88], [-2.57, -7.47, 37.89], [-3.45, -11.84, 37.89], [-4.13, -14.2, 37.23], [0.46, -15.11, 37.23], [-1.49, -12.96, 36.51], [-0.34, -7.2, 36.51], [0.36, -10.33, 36.23], [-2.2, -9.82, 36.22], [-5.49, -9.15, 35.38], [2.41, -8.4, 35.26], [-3.34, -7.26, 35.26], [-4.25, -11.74, 35.27], [1.51, -12.88, 35.26], [-4.58, -4.58, 35.26], [-3.2, -14.38, 34.19], [-0.47, -14.92, 34.19], [-1.24, -11.64, 33.88], [-0.6, -8.51, 33.88], [1.63, -10.56, 33.07], [-3.46, -9.59, 33.07], [-3.52, -12.16, 32.74], [-2.49, -7.17, 32.73], [1.68, -7.99, 32.74], [0.66, -12.97, 32.73], [4.09, -8.95, 32.4], [3.23, -13.03, 32.4], [-3.01, -4.9, 31.55], [3.0, -6.09, 31.55], [-1.58, -13.28, 31.31], [-0.26, -6.87, 31.3], [-0.91, -10.08, 30.47], [1.73, -8.88, 30.24], [1.02, -12.18, 30.24], [-3.56, -11.27, 30.25], [-2.85, -7.96, 30.24], [-5.49, -9.16, 30.01], [4.32, -7.82, 29.18], [-4.32, -3.17, 29.18], [-1.6, -5.16, 28.95], [1.6, -5.83, 28.95], [-1.35, -12.16, 27.98], [-0.47, -8.02, 28.06], [-2.84, -7.08, 27.73], [-3.92, -12.08, 27.75], [1.02, -13.08, 27.68], [2.08, -8.07, 27.74], [1.15, -10.5, 27.45], [-2.92, -9.68, 27.46], [4.0, -9.34, 26.55], [3.33, -12.64, 26.55], [-3.23, -4.88, 26.3], [3.23, -6.11, 26.31], [-1.83, -14.65, 25.28], [-3.09, -12.02, 25.26], [0.27, -12.73, 25.09], [1.34, -8.07, 25.24], [-2.04, -7.42, 25.25], [-0.91, -10.06, 25.22], [2.21, -10.74, 24.48], [-4.0, -9.44, 24.49]], "largest_force_eV_per_A": 0.054}, "notes_on_the_results": {"warnings": ["The joined cell has rearranged, moving an atom of Mg in MgS by 2.3 Å, and another search could end elsewhere."]}, "run_times": ["structure search with the learned potential PET-MAD and D3 (314 atoms): 505 s on 16 vCPUs (AMD EPYC).", "r²SCAN+rVV10 potentials and edges of a bulk crystal in our DFT code (2 atoms): 3 s on 16 vCPUs (AMD EPYC).", "HSE06 band edges of a bulk crystal in our DFT code (2 atoms): 4 s on 16 vCPUs (AMD EPYC).", "r²SCAN+rVV10 relaxation of a slab in our DFT code, 4 runs (132 to 314 atoms): 128 to 2,948 s each on 16 vCPUs (AMD EPYC, Intel Xeon).", "r²SCAN+rVV10 single point of a slab in our DFT code, 5 runs (132 to 314 atoms): 106 to 713 s each on 16 vCPUs (AMD EPYC, Intel Xeon).", "r²SCAN+rVV10 relaxation of a slab in our DFT code (314 atoms): 2,771 s on 60 vCPUs (Intel Xeon).", "r²SCAN+rVV10 relaxation of a slab in our DFT code, with no result as it stopped with an error, 2 runs: 1,080 to 1,141 s each on 16 vCPUs (AMD EPYC, Intel Xeon)."]}